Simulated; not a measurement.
{"formula": "Fr2LiCmI6", "space_group": "Fm-3m", "property": "orbital make-up of the electronic states", "method": {"name": "r²SCAN+rVV10, with Löwdin's projections of the states", "program": "our DFT code", "known_error": "In our tests on 61 crystals, our DFT code and VASP agreed within 0.05 eV on a centre and 1 point on a share nine times in ten, but another choice of orbitals often changes a share by 10 to 60% of itself, and typically moves a centre by 0.1 eV, or by 0.3 for an early metal's d and 0.7 for a metal's p."}, "notes": ["Our DFT code projects the states on free atoms' orbitals, made orthogonal by Löwdin's method, and our own script averages over energy, so counts and shares are approximate.", "A shell's centre is the mean energy of the middle 80% of its filled states, over all its element's atoms, and its marks are the means around their 10% and 90% points. Its count includes its share of the bonds, so a formally empty shell has one too.", "Energies are from the valence-band top, and states are counted down to −12 eV, or −17 for Cm 6d and I 5p. A shell may have gaps between its marks, so its centre is a mean and needn't be a level. Weight in a distant band can pull a mark far out, and the centre too.", "In reality the 5f states of Cm are much changed by spin–orbit coupling and by correlation, which are left out, so their figures are only a rough guide.", "The shares of the highest filled and the lowest empty state are means over any states that are degenerate with them. Those within 0.3 eV can differ, since a flatter band nearby can outweigh that state.", "The rest of the states lies in shells that aren't named, such as most elements' outer s, or in no orbital, as between the atoms. Most metals' empty p shells aren't projected on, so their neighbours' counts and shares take in part of that weight.", "The d shell of Cm is wide enough to take in part of the neighbours' states, so its weight in the filled states can be too high.", "These states are calculated without spin–orbit coupling, which would split I 5p.", "The remaining notes are on the crystal's structure and ground state.", "Nearly all the compounds of Cm and Fr from which the hull is built are copies of like elements' compounds, so a missing competing phase is likelier than usual.", "The gap of a halide in r²SCAN+rVV10 is typically 25 to 35% too narrow, by our tests.", "With spin–orbit coupling a gap in r²SCAN+rVV10 is usually too narrow, so it needn't be nearer the real one than the gap without.", "r²SCAN+rVV10 can choose the wrong magnetic order, or give one to a crystal that really has none."], "caution": "The crystal's structure or ground state is in some doubt; see the notes after the results.", "values": {"filled_shells": {"Cm 6d": {"electrons_per_atom": 1.9, "centre_eV": null, "lower_mark_eV": null, "upper_mark_eV": -1.1}, "Cm 5f": {"electrons_per_atom": 7.2, "centre_eV": -2.51, "lower_mark_eV": -2.7, "upper_mark_eV": -1.8}, "I 5p": {"electrons_per_atom": 5.5, "centre_eV": -1.24, "lower_mark_eV": -2.5, "upper_mark_eV": -0.3}}, "shares_within_0.3_eV_of_the_valence_band_top_percent": {"I 5p": 97, "Cm 5f": 2, "the rest": 1}, "shares_within_0.3_eV_of_the_conduction_band_bottom_percent": {"Cm 5f": 96, "I 5p": 2, "the rest": 2}, "shares_of_the_highest_filled_state_percent": {"I 5p": 100}, "shares_of_the_lowest_empty_state_percent": {"Cm 5f": 98, "the rest": 2}}, "structure": {"cell": {"a": 11.983}, "sites": [["Fr", "8c", 0.25, 0.25, 0.25], ["Li", "4a", 0, 0, 0], ["Cm", "4b", 0.5, 0.5, 0.5], ["I", "24e", 0.2455, 0, 0]], "relaxed_in": "r²SCAN+rVV10", "starting_structure": "a guess, made by putting other elements into another crystal's structure, with its cell estimated from like compounds, by learned potentials and a fit to DFT's volumes"}, "ground_state": {"method": "r²SCAN+rVV10", "program": "our DFT code", "energy_above_hull_meV_per_atom": 0, "magnetic_order": "antiferromagnetic", "kind_of_order_is_decided_in_this_method": false}, "notes_on_the_results": {"notes": ["Part of Cm 6d lies far down, among the s bands, which pull its lower mark down to −11.4 eV, and can pull its centre too, which comes out at −2.94 eV, so neither is given as a value.", "The remaining notes are on the crystal's structure and ground state.", "The magnetic order is undecided, since the lowest states are too close to rank with confidence. The spins lie 8.5 Å or more apart and hardly couple, so they would be paramagnetic at all but the lowest temperatures.", "The ground state's band edges weren't searched for again with spin–orbit coupling, so its gap with that may be too wide."]}, "run_times": {"this_property": ["Our DFT code, r²SCAN+rVV10 single point with density of states (20 atoms, 3×3×3 k-mesh, 245-point k-mesh for the density of states, spin-polarised): 99 s on 16 vCPUs (Intel Xeon)."]}}